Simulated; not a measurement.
{"series": "Selective deposition: Mo(PhEt)₂ [bis(ethylbenzene)molybdenum] on a layer of BuPO₃H₂ [butylphosphonic acid] on each surface", "what_changes": "the surface", "about": "These values are gathered from the members' own records, and the series may have further members that aren't given here. A pair of members is compared in the methods that have both. The methods disagree on it if two put it in opposite orders, each by more than any stated margin, and it's otherwise too close to tell if one is within that margin. Signs are counted likewise. A percentage is null where the mean size is within the margin. Agreement between methods doesn't show that they're right.", "quantities": [{"quantity": "the whole precursor's adsorption energy on the full layer, in eV", "methods_and_checks": ["Plane-wave PAW DFT on slabs in the DFT code. Learned potentials proposed the structures, r²SCAN+rVV10 converged them, and any other method is a single point on those. Energies have no zero-point terms. Each member has the fastest of its searched reactions, by transition-state theory at 250 °C and 10 Pa, so the sort can change along the series. A product can fall back until its by-product leaves, or until a further step uses it up, which is assumed to take a second. An H atom that splits off an arriving molecule on a metal is assumed not to return. The layer is one packing in a small periodic cell, on an ideal slab, and a missing molecule repeats in every cell. A real layer has a range of gaps, and boundaries and dirt, and can spread aside to make room. A co-reactant can also change it, as by hydrolysing a silane's remaining ligands. So these numbers don't say whether a real film grows. No barrier in a layer has been checked against a measurement. Forty cases on layers were searched again, from another seed and with twice the effort. In r²SCAN+rVV10, 76 bound states moved by 0.06 eV on average (5% of the binding), and three were lower by 0.2 to 0.9 eV. 126 reactions' tops moved by 0.15 eV (13% of their mean distance from the gas's level): 12 were lower by 0.2 to 1.3 eV, and 14 higher by 0.2 to 1.0. So the fastest rate at 250 °C moved over a hundredfold on 17 of 75 faces. Both searches share their potentials and their rules for sites, and can miss the same path. These are calculated steps on ideal slabs, and no forecast of whether or where a film grows, even where the methods agree. A rule that we built on such steps called 22 of 50 published cases of selective deposition rightly (44%), where always saying “no selectivity” gets 25."], "members": [{"member": "amorphous Al₂O₃ with 7.2 OH per nm²", "r²SCAN+rVV10": -0.78, "rev-vdW-DF2": -0.7, "optB88-vdW": -1.1, "HSE06-D3(BJ)": -0.8}, {"member": "amorphous SiO₂ with 4.1 OH per nm²", "r²SCAN+rVV10": -0.94, "rev-vdW-DF2": -0.79, "optB88-vdW": -1.23, "HSE06-D3(BJ)": -0.95}]}, {"quantity": "the energy of the fastest reaction's top on the full layer, from the reactants, in eV", "methods_and_checks": ["Plane-wave PAW DFT on slabs in the DFT code. Learned potentials proposed the structures, r²SCAN+rVV10 converged them, and any other method is a single point on those. Energies have no zero-point terms. Each member has the fastest of its searched reactions, by transition-state theory at 250 °C and 10 Pa, so the sort can change along the series. A product can fall back until its by-product leaves, or until a further step uses it up, which is assumed to take a second. An H atom that splits off an arriving molecule on a metal is assumed not to return. The layer is one packing in a small periodic cell, on an ideal slab, and a missing molecule repeats in every cell. A real layer has a range of gaps, and boundaries and dirt, and can spread aside to make room. A co-reactant can also change it, as by hydrolysing a silane's remaining ligands. So these numbers don't say whether a real film grows. No barrier in a layer has been checked against a measurement. Forty cases on layers were searched again, from another seed and with twice the effort. In r²SCAN+rVV10, 76 bound states moved by 0.06 eV on average (5% of the binding), and three were lower by 0.2 to 0.9 eV. 126 reactions' tops moved by 0.15 eV (13% of their mean distance from the gas's level): 12 were lower by 0.2 to 1.3 eV, and 14 higher by 0.2 to 1.0. So the fastest rate at 250 °C moved over a hundredfold on 17 of 75 faces. Both searches share their potentials and their rules for sites, and can miss the same path. These are calculated steps on ideal slabs, and no forecast of whether or where a film grows, even where the methods agree. A rule that we built on such steps called 22 of 50 published cases of selective deposition rightly (44%), where always saying “no selectivity” gets 25."], "members": [{"member": "amorphous Al₂O₃ with 7.2 OH per nm²", "note": "[C₄H₁₀O₃P]* + Mo(PhEt)₂ → [C₄H₁₀O₃P]Mo(PhEt)* + PhEt, where the inhibitor's group is in square brackets. Its top is a constrained structure, and no saddle. Somewhere on its path other bonds changed too, or an inhibitor was pushed up.", "r²SCAN+rVV10": 3.16, "rev-vdW-DF2": 3.42, "optB88-vdW": 2.87, "HSE06-D3(BJ)": 3.29}, {"member": "amorphous SiO₂ with 4.1 OH per nm²", "note": "[C₄H₁₀O₃P]* + Mo(PhEt)₂ → [C₄H₁₀O₃P]Mo(PhEt)* + PhEt, where the inhibitor's group is in square brackets. Its top is a constrained structure, and no saddle. Its products apart lie higher still.", "r²SCAN+rVV10": 1.8, "rev-vdW-DF2": 2.05, "optB88-vdW": 1.43, "HSE06-D3(BJ)": 1.96}]}, {"quantity": "the whole precursor's adsorption energy on the layer with one molecule missing, in eV", "methods_and_checks": ["Plane-wave PAW DFT on slabs in the DFT code. Learned potentials proposed the structures, r²SCAN+rVV10 converged them, and any other method is a single point on those. Energies have no zero-point terms. Each member has the fastest of its searched reactions, by transition-state theory at 250 °C and 10 Pa, so the sort can change along the series. A product can fall back until its by-product leaves, or until a further step uses it up, which is assumed to take a second. An H atom that splits off an arriving molecule on a metal is assumed not to return. The layer is one packing in a small periodic cell, on an ideal slab, and a missing molecule repeats in every cell. A real layer has a range of gaps, and boundaries and dirt, and can spread aside to make room. A co-reactant can also change it, as by hydrolysing a silane's remaining ligands. So these numbers don't say whether a real film grows. No barrier in a layer has been checked against a measurement. Forty cases on layers were searched again, from another seed and with twice the effort. In r²SCAN+rVV10, 76 bound states moved by 0.06 eV on average (5% of the binding), and three were lower by 0.2 to 0.9 eV. 126 reactions' tops moved by 0.15 eV (13% of their mean distance from the gas's level): 12 were lower by 0.2 to 1.3 eV, and 14 higher by 0.2 to 1.0. So the fastest rate at 250 °C moved over a hundredfold on 17 of 75 faces. Both searches share their potentials and their rules for sites, and can miss the same path. These are calculated steps on ideal slabs, and no forecast of whether or where a film grows, even where the methods agree. A rule that we built on such steps called 22 of 50 published cases of selective deposition rightly (44%), where always saying “no selectivity” gets 25."], "members": [{"member": "amorphous Al₂O₃ with 7.2 OH per nm²", "r²SCAN+rVV10": -0.89, "rev-vdW-DF2": -0.84, "optB88-vdW": -1.28, "HSE06-D3(BJ)": -0.93}, {"member": "amorphous SiO₂ with 4.1 OH per nm²", "note": "The full layer's own pose binds less well without the missing molecule.", "r²SCAN+rVV10": -0.76, "rev-vdW-DF2": -0.72, "optB88-vdW": -1.21, "HSE06-D3(BJ)": -0.83}]}, {"quantity": "the energy of the fastest reaction's top on the layer with one molecule missing, from the reactants, in eV", "methods_and_checks": ["Plane-wave PAW DFT on slabs in the DFT code. Learned potentials proposed the structures, r²SCAN+rVV10 converged them, and any other method is a single point on those. Energies have no zero-point terms. Each member has the fastest of its searched reactions, by transition-state theory at 250 °C and 10 Pa, so the sort can change along the series. A product can fall back until its by-product leaves, or until a further step uses it up, which is assumed to take a second. An H atom that splits off an arriving molecule on a metal is assumed not to return. The layer is one packing in a small periodic cell, on an ideal slab, and a missing molecule repeats in every cell. A real layer has a range of gaps, and boundaries and dirt, and can spread aside to make room. A co-reactant can also change it, as by hydrolysing a silane's remaining ligands. So these numbers don't say whether a real film grows. No barrier in a layer has been checked against a measurement. Forty cases on layers were searched again, from another seed and with twice the effort. In r²SCAN+rVV10, 76 bound states moved by 0.06 eV on average (5% of the binding), and three were lower by 0.2 to 0.9 eV. 126 reactions' tops moved by 0.15 eV (13% of their mean distance from the gas's level): 12 were lower by 0.2 to 1.3 eV, and 14 higher by 0.2 to 1.0. So the fastest rate at 250 °C moved over a hundredfold on 17 of 75 faces. Both searches share their potentials and their rules for sites, and can miss the same path. These are calculated steps on ideal slabs, and no forecast of whether or where a film grows, even where the methods agree. A rule that we built on such steps called 22 of 50 published cases of selective deposition rightly (44%), where always saying “no selectivity” gets 25."], "members": [{"member": "amorphous Al₂O₃ with 7.2 OH per nm²", "note": "[C₄H₁₀O₃P]* + Mo(PhEt)₂ → [C₄H₁₀O₃P]Mo(PhEt)* + PhEt, where the inhibitor's group is in square brackets. Its top is a constrained structure, and no saddle. Somewhere on its path other bonds changed too, or an inhibitor was pushed up. Its products apart lie higher still.", "r²SCAN+rVV10": 1.65, "rev-vdW-DF2": 1.9, "optB88-vdW": 1.37, "HSE06-D3(BJ)": 1.74}, {"member": "amorphous SiO₂ with 4.1 OH per nm²", "note": "[C₄H₁₀O₃P]* + Mo(PhEt)₂ → [C₄H₁₀O₃P]Mo(PhEt)* + PhEt, where the inhibitor's group is in square brackets. It rises to its products."}]}]}